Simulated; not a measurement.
{"reaction": "TaH3Cp2 + SiH2 → TaH2(SiH3)Cp2", "what": "Insertion in the gas: SiH2 inserts into the Ta–H bond.", "abbreviations": {"Cp": "cyclopentadienyl, C5H5"}, "about": "One reaction of two uncharged molecules in the gas. The first is a precursor for atomic layer or chemical vapour deposition, a fragment of one or the product of its earlier exchanges, and the other a co-reactant, etchant, by-product or radical that it may meet. Such reactions run where doses overlap, and are only analogues of those on a surface. The reaction was listed by rule, so the same pair may react faster in another way, and its molecules may never have been made. Each is taken as a monomer, though some, such as BH3 and many of Al's, dimerise. Formulas show which atoms are joined, and no multiple bonds.", "method": {"program": "PySCF 2.15.1, in Gaussian basis sets with density fitting. Elements beyond Kr have scalar-relativistic core potentials, and lighter ones no relativity.", "search": "The learned potential OrbMol-v2 searched each molecule's shapes, conformers and spins. It sought the path from random guesses with the bonds half made, and by drawing the free molecules together, and followed each saddle down on both sides. Isomers of one complex are taken to interconvert freely.", "structures": "The lowest few forms of each molecule and the lowest path's saddles were relaxed in ωB97X-D3(BJ), in def2-TZVP with def2-SVP on C and H. So were that path's intermediates, and the reactants' complex and the deepest one where the potential binds them by over 34 kJ/mol, in one whole spin. That functional also gave the harmonic vibrations (by finite differences), the dipoles, the Mayer bond orders and the Hirshfeld charges, whose free atoms are spherical, spin-restricted Hartree–Fock ones.", "energies": "Single points on those structures in def2-TZVPD, with no counterpoise correction. ωB97M-V is the main method, and each molecule has the spin that is lowest in it. Open shells are unrestricted, and so is a singlet saddle, pair's complex or molecule with a partly filled d shell, where ωB97X-D3(BJ) finds that lower. Those states were tested for stability only in that functional, from which the others start. The d⁰ molecules of Cr, Ru and Os were tested too, unless a doubt says otherwise, but are taken as open shells only where all four functionals prefer that by 8 kJ/mol or more, since exact exchange favours it. Other singlet molecules are restricted and untested. r²SCAN has no exact exchange, and usually puts barriers too low. Spin–orbit coupling is left out, but for the levels of free O, OH and halogen atoms, which are from separate first-order PBE0 runs in our DFT code.", "thermal_terms": "Ideal gases at 1 bar, of rigid rotors with unscaled harmonic vibrations, each in one conformer. The entropy of modes under about 100 cm⁻¹ is damped by Grimme's formula. All the methods share these terms.", "rates": "Transition-state theory from the free reactants over each saddle, with Eckart's tunnelling. That is in series with their meeting, as hard spheres 5 Å across, and with the products' parting, by detailed balance with such a meeting (or for a single product, with its falling apart at kT/h). They're forward rates, in the limit of high pressure, with any complex in a steady state. An error of 10 kJ/mol changes one eightfold at 300 °C. The shared entropies' error can be tenfold too, and isn't in the spread."}, "known_errors": ["Against measurements on small molecules, ωB97M-V missed three of our five marks. Its reaction enthalpies are off by 7 kJ/mol on average (8%) in 27 cases with no transition metal, which passed, and by 20 (24%) in 14 with one, which missed. Its 16 rates of abstraction are off threefold on average, which passed. Its 12 other rates are off twentyfold, and their changes between like cases by 106%, which missed. The worst are its only two of transition metals: Ti(NMe2)4 with NH3 is ten million times too slow, for no known reason, and Fe(CO)4 with H2, which changes spin, 20,000 times too fast. Its 20 activation energies are off by 7 kJ/mol (42%), which missed. In that order CCSD(T), which lacks that Ti case, is off by 6%, 16%, elevenfold, eightfold and 21%. Four more cases have no calculated rate. Nearly all the rates are of silanes and germanes, and none is of Mo, W, Ru, Rh or Ir, nor of an exchange between centres, a silylation, an addition to an oxo or a transfer of O.", "In 47 random cases with a rate, most of them small, a separate search from other random starts gave one over ten times higher in 1 (2%), by 300,000 times, and over ten times lower in 2.", "DFT refines only the potential's lowest saddle for a stage, unless that fails. "], "molecules": {"TaH3Cp2": {"spin": "singlet", "reacting_bonds": ["Ta–H 1.77 Å, order 0.92"], "charges_e": ["Ta +0.25"], "dipole_D": 2.84, "symmetry_number": 2}, "SiH2": {"spin": "singlet", "dipole_D": 0.27, "symmetry_number": 2}, "TaH2(SiH3)Cp2": {"search": "This form is from a further search, which started from a minimum that was met in seeking a path to it. It's 1 kJ/mol under the first search's in ωB97M-V, from which the path was sought.", "spin": "singlet", "reacting_bonds": ["Ta–Si 2.58 Å, order 0.92", "Si–H 1.50 Å, order 0.93"], "charges_e": ["Ta +0.25", "Si +0.08"], "dipole_D": 5.2, "symmetry_number": 1}}, "the_parted_bond_in_the_product": "Ta–H 3.45 Å, order 0.00", "reaction_enthalpy_at_298_K_kJ_mol": {"ωB97M-V": -261.9, "PW6B95-D3(BJ)": -277.5, "PBE0-D3(BJ)": -287.1, "r²SCAN-D4": -283.9, "range": "25.2 kJ/mol, 9% of their mean size", "signs": "agree"}, "of_which_zero_point_kJ_mol": 18.0, "reaction_entropy_at_298_K_J_mol_K": -155.0, "ωB97M-V_reaction_free_energy_at_1_bar_kJ_mol": {"100 °C": -203.5, "200 °C": -187.2, "300 °C": -171.0, "400 °C": -154.7}, "paths": [{"whole_spin": "singlet", "tries": 140, "path": "The lowest found. A lower one may exist.", "stages": [{"saddle_between": "the reactants' complex and the product, by descents on the potential, whose saddle is like this one", "imaginary_mode_cm-1": "206i", "enthalpy_over_the_free_reactants_at_298_K_kJ_mol": {"ωB97M-V": -103.1, "PW6B95-D3(BJ)": -124.0, "PBE0-D3(BJ)": -128.9, "r²SCAN-D4": -129.3, "range": "26.2 kJ/mol, 22% of their mean size", "signs": "agree"}, "of_which_zero_point_kJ_mol": 12.0, "entropy_at_298_K_J_mol_K": -153.9, "parting": ["Ta–H 1.88 Å, order 0.46"], "forming": ["Ta–Si 2.96 Å, order 0.59", "Si–H 1.66 Å, order 0.48"], "charge_on_the_first_reactants_atoms_e": 0.35, "structure_Å": "Ta 0.00 0.00 0.00; C -1.47 0.98 1.58; H -2.54 1.01 1.40; C -0.76 -0.07 2.24; H -1.20 -0.98 2.65; C 0.61 0.30 2.30; H 1.41 -0.27 2.76; C 0.74 1.57 1.68; H 1.68 2.11 1.55; C -0.54 2.00 1.25; H -0.77 2.94 0.75; C -1.52 -0.60 -1.78; H -1.97 0.16 -2.42; C -2.06 -1.11 -0.57; H -3.00 -0.81 -0.11; C -1.16 -2.10 -0.07; H -1.29 -2.69 0.84; C -0.08 -2.21 -0.98; H 0.78 -2.87 -0.89; C -0.29 -1.28 -2.03; H 0.38 -1.09 -2.86; H 1.49 1.05 -0.45; H 1.44 -0.90 0.39; H -0.23 1.37 -1.07; Si 2.63 0.23 -1.34; H 3.59 0.29 -0.17; H 2.87 1.65 -1.85"}], "lowest_complexes_found": [{"what": "the reactants' complex", "enthalpy_over_the_free_reactants_at_298_K_kJ_mol": {"ωB97M-V": -100.3, "PW6B95-D3(BJ)": -121.7, "PBE0-D3(BJ)": -128.0, "r²SCAN-D4": -130.0, "range": "29.7 kJ/mol, 25% of their mean size", "signs": "agree"}, "entropy_at_298_K_J_mol_K": -152.3, "parting": ["Ta–H 1.86 Å, order 0.50"], "forming": ["Ta–Si 3.25 Å, order 0.43", "Si–H 1.67 Å, order 0.40"], "charge_on_the_first_reactants_atoms_e": 0.34}]}], "rates": {"°C": [100, 200, 300, 400], "log10_rate_constant_cm3_per_molecule_and_s": {"ωB97M-V": [-9.4, -9.3, -9.3, -9.2], "PW6B95-D3(BJ)": [-9.4, -9.3, -9.3, -9.2], "PBE0-D3(BJ)": [-9.4, -9.3, -9.3, -9.2], "r²SCAN-D4": [-9.4, -9.3, -9.3, -9.2], "range": [0.0, 0.0, 0.0, 0.0]}, "ωB97M-V_log10_chance_per_collision": [0.0, 0.0, 0.0, 0.0], "ωB97M-V_limited_at_300_°C_by": "the reactants' meeting, so this is only a ceiling, and the need to line up can make the real rate far lower", "ωB97M-V_tunnelling_factor_at_the_highest_saddle": [1.0, 1.0, 1.0, 1.0]}, "doubts": ["A single product has to lose its energy in collisions, so at a reactor's low pressure the rate can be far lower, or the product may fall apart in another way.", "Some of these results are doubtful; see the notes after them."], "notes_on_the_results": {"doubts": ["Its highest saddle lies below the free reactants in electronic energy, where transition-state theory overstates the rate. No barrier was sought on the way into the complex before it."]}, "run_times": ["search over shapes, conformers and spins, with the learned potential OrbMol-v2, 2 runs (3 to 24 atoms): 13 to 188 s each on 4 vCPUs (AMD EPYC, Intel Xeon).", "ωB97X-D3(BJ) relaxations and vibrations, and single points in four functionals, in PySCF, 3 runs (24 to 27 atoms): 2,384 to 5,793 s each on 8 vCPUs (AMD EPYC, Intel Xeon).", "ωB97X-D3(BJ) relaxations and vibrations, and single points in four functionals, in PySCF (3 atoms): 13 s on 4 vCPUs (AMD EPYC).", "search over shapes, conformers and spins, with the learned potential OrbMol-v2 (27 atoms): 276 s on 16 vCPUs (AMD EPYC).", "search for a reaction's path, with the learned potential OrbMol-v2 (27 atoms): 1,080 s on 16 vCPUs (Intel Xeon).", "ωB97X-D3(BJ) saddle search and vibrations, and single points in four functionals, in PySCF (27 atoms): 3,422 s on 8 vCPUs (AMD EPYC).", "ωB97X-D3(BJ) relaxation of a complex, its vibrations, and single points in four functionals, in PySCF (27 atoms): 4,368 s on 8 vCPUs (Intel Xeon)."]}